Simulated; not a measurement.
{"property": "ideal tensile strength", "host": "TaAl3", "host_structure": "D0₂₂", "load": "tension along [1 0 0]", "hydrostatic_pressure_GPa": 8, "series": ["The ideal strength of D0₂₂ TaAl3 in tension along [1 0 0], by pressure"], "definition": "The crystal is stretched along [1 0 0], which is z, with its atoms and the other five stresses relaxed. The x axis is along [0 1 0]. The pressure, which is negative in tension, is applied first and kept. Strains are from that state, and stresses are beyond it. The ideal strength is the first peak of the true stress against the engineering strain, along a path that keeps the cell's periodicity and the symmetry that the load leaves. It is an upper bound for a crystal with no defects, and real ones usually fail far below it.", "method": "r²SCAN, PBEsol and RPBE each relaxed the crystal and followed its own path, in VASP 6.6.1 (a patched build), in a cell of 4 atoms with 3,087 k-points and Methfessel–Paxton smearing of 0.2 eV. All values are from plane waves to 600 eV and the PAW datasets Ta_sv_GW and Al. Stresses were corrected for the basis's Pulay stress. An optimiser of ours relaxed whatever the load's symmetry leaves free, until what was left should change the stress by about 1% or 0.02 GPa, though a point, even the peak, can be some 6% high where the crystal is about to give way. The highest point was then nudged, within that symmetry, and relaxed again more tightly. A fall of under 2% or 0.12 GPa isn't counted as a peak. The peak is the highest calculated point, so its strain can be off by half a step, and its stress can be about 2% low. The runs had no spin, and at the highest stress a start from parallel moments found no lower state. r²SCAN's path was tested near its highest stress, and further back if it was unstable there. The test took the phonons by finite displacements (Phonopy), at the 8 wavevectors of a supercell of 32 atoms with 128 k-points, and long waves in every direction from the elastic constants under that stress. It misses instabilities at other wavevectors, and any that has healed by that strain. Wavevectors are in the conventional cell's reciprocal vectors. There is no spin–orbit coupling, zero-point motion or temperature.", "known_errors": "Values of this sort haven't been checked against measurements. In a sample of cases, a finer k-mesh with less smearing moved most peaks by under 1%, but several metals' by up to 7%. Where a curve pauses, the mesh can also decide whether that pause counts as the first peak, and so change the value severalfold. Single points in a second code, our DFT code, on the same structures gave most peak stresses within 2%, and all over 1 GPa within 6%. A metal's first slope is less certain than its peak. ", "peak_stress_GPa": {"r2SCAN": 27.0, "PBEsol": 23.7, "RPBE": 22.6}, "agreement": "The methods span 4.4 GPa, or 18% of their mean size.", "strain_at_the_peak_percent": {"r2SCAN": 14.5, "PBEsol": 13.8, "RPBE": 13.3}, "how_the_path_ends": {"r2SCAN, PBEsol and RPBE": "The stress passes through a smooth peak."}, "earlier_instability": "In r²SCAN the path becomes unstable at about 13.5% strain and 26.4 GPa, which is 98% of its highest stress, by a soft phonon at q = (0.5, 0.5, 0). Beyond that the crystal would leave this path. It may fail there, or turn into a less symmetric form that carries more, which wasn't followed.", "unstrained_crystal": {"space_group": "I4/mmm (139)", "conventional_cell_to_which_the_indices_refer": {"r2SCAN": {"a_ang": 3.77, "c_ang": 8.349}, "PBEsol": {"a_ang": 3.766, "c_ang": 8.352}, "RPBE": {"a_ang": 3.811, "c_ang": 8.444}}, "structure_r2SCAN": {"cell_ang": [[1.885, 4.175, -1.885], [-1.885, 4.175, 1.885], [1.885, -4.175, 1.885]], "atoms_ang": ["Ta 0.000 0.000 0.000", "Al 0.000 4.175 0.000", "Al 1.885 2.087 0.000", "Al 0.000 2.087 1.885"]}}, "path_r2SCAN": {"columns": ["strain_percent", "stress_GPa", "enthalpy_meV_per_atom", "volume_change_percent", "strain_along_x_percent", "strain_along_y_percent", "the_Ta–Al_bond_that_stretches_most_ang"], "rows": ["0.0 | -0.01 | 0.0 | 0.0 | 0.0 | 0.0 | 2.812", "1.0 | 2.52 | 1.2 | 0.5 | -0.4 | -0.1 | 2.823", "2.5 | 6.27 | 7.2 | 1.3 | -0.9 | -0.3 | 2.841", "5.0 | 12.3 | 28.3 | 2.6 | -1.7 | -0.5 | 2.871", "7.5 | 17.7 | 62.2 | 4.0 | -2.6 | -0.6 | 2.905", "10.0 | 22.2 | 106.9 | 5.4 | -3.6 | -0.6 | 2.939", "12.5 | 25.7 | 159.9 | 6.6 | -4.8 | -0.4 | 2.976", "13.8 | 26.6 | 188.6 | 7.0 | -5.8 | -0.1 | 2.998", "14.5 | 27.0 | 205.6 | 7.3 | -6.3 | 0.1 | 3.01", "15.0 | 26.7 | 217.7 | 7.3 | -7.0 | 0.3 | 3.02", "15.3 | 26.4 | 224.8 | 7.4 | -7.4 | 0.5 | 3.026", "15.6 | 25.9 | 231.7 | 7.3 | -7.8 | 0.7 | 3.032", "16.2 | -1.95 | 230.1 | 1.2 | -18.0 | 6.2 | 3.097", "17.5 | -1.44 | 228.3 | 1.4 | -19.1 | 6.7 | 3.119"]}, "tests_of_stability_r2SCAN": {"columns": ["strain_percent", "lowest_phonon", "stiffness_of_the_softest_long_wave_GPa"], "rows": ["10.0 | 2.35 THz at q = (0, 0, 1) | 57.8", "12.5 | 1.45 THz at q = (0.5, 0.5, 0) | 37.9", "13.8 | 0.81i THz at q = (0.5, 0.5, 0) | 20.4"]}, "path_PBEsol_strain_percent_and_stress_GPa": "0.0 -0.01; 1.0 2.41; 2.5 5.98; 5.0 11.7; 7.5 16.8; 10.0 20.9; 12.5 23.7; 13.8 23.7; 14.4 23.4; 15.0 22.1", "path_RPBE_strain_percent_and_stress_GPa": "0.0 0.02; 1.0 2.29; 2.5 5.63; 5.0 11.0; 7.5 15.8; 10.0 19.6; 12.5 22.4; 13.3 22.6; 13.8 22.5; 14.4 22.2; 15.0 21.0", "at_the_highest_stress_r2SCAN": {"space_group": "Immm (71)", "stresses_xx_yy_zz_yz_xz_xy_GPa_tension_positive": [0.0, 0.0, 27.0, 0.0, 0.0, 0.0], "bonds_in_the_cell_with_their_lengths_unstrained_and_here_ang": ["4 Ta–Al: 2.81 to 3.01", "4 Al–Al: 2.81 to 3.00", "4 Ta–Al: 2.67 to 2.79", "4 Al–Al: 2.67 to 2.79", "4 Al–Al: 2.81 to 2.74", "4 Ta–Al: 2.81 to 2.73"], "structure": {"cell_ang": [[1.766, 4.178, -2.158], [-1.766, 4.178, 2.158], [1.766, -4.178, 2.158]], "atoms_ang": ["Ta 0.000 0.000 0.000", "Al 0.000 4.178 0.000", "Al 1.766 2.079 0.000", "Al 0.000 2.099 2.158"]}}, "run_times": ["r²SCAN relaxation of the crystal, in VASP, 2 runs (4 atoms): 294 to 631 s each on 16 vCPUs (AMD EPYC, Intel Xeon).", "r²SCAN relaxations along the path, in VASP, 3 runs (4 atoms): 1,290 to 1,946 s each on 16 vCPUs (AMD EPYC, Intel Xeon).", "r²SCAN single point at the peak, and a trial of moments, in VASP (4 atoms): 525 s on 16 vCPUs (AMD EPYC).", "r²SCAN phonons and stiffness of the unstrained crystal, in VASP (32 atoms): 1,838 s on 32 vCPUs (Intel Xeon).", "r²SCAN phonons and stiffness of the strained crystal, in VASP, 3 runs (32 atoms): 2,816 to 4,201 s each on 32 vCPUs (AMD EPYC).", "PBEsol relaxation of the crystal, in VASP (4 atoms): 155 s on 16 vCPUs (AMD EPYC).", "PBEsol relaxations along the path, in VASP (4 atoms): 1,235 s on 16 vCPUs (AMD EPYC).", "RPBE relaxation of the crystal, in VASP (4 atoms): 141 s on 16 vCPUs (AMD EPYC).", "RPBE relaxations along the path, in VASP (4 atoms): 727 s on 16 vCPUs (Intel Xeon)."]}